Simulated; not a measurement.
{"formula": "CaGa2As2", "space_group": "P6_3/mmc", "property": "infrared spectrum", "method": {"name": "r²SCAN, from the harmonic vibrations at Γ and the Born charges", "program": "dft", "known_error": "In our tests of r²SCAN on 200 measured infrared and Raman lines of 41 crystals, half of the frequencies were within 1.6% and nine in ten within 7%, soft ones worst, but no intensity was compared with a measurement."}, "notes": ["By symmetry, the optical modes are 2A1g + 2E1g + 2E2g, seen in Raman spectra alone; 2A2u + 2E1u, seen in infrared spectra alone; and 2B1g + 3B2u + 3E2u, seen in neither.", "Only a few kinds of bond are examined in naming a mode's motion, so it may also stretch others.", "The lines are at their harmonic, transverse frequencies. Stability away from Γ wasn't calculated. Intensities are areas, averaged over directions and for a mole of the formula as it's written. A relative one has the largest as 100, and is null where symmetry forbids the line. Brackets give the direction of the field that is absorbed. Only the main shares of the kinetic energy are given."], "caution": "Some of these results are doubtful; see the notes after them.", "values": {"infrared_active_lines": 4, "strongest_line_cm-1": null}, "structure": {"cell": {"a": 3.975, "c": 16.729}, "sites": [["Ca", "2a", 0, 0, 0], ["Ga", "4f", "1/3", "2/3", 0.1769], ["As", "4f", "1/3", "2/3", 0.6153]], "relaxed_in": "r²SCAN", "starting_structure": "a guess, made by putting other elements into another crystal's structure, and relaxing or resizing it with learned potentials"}, "ground_state": {"method": "r²SCAN", "program": "dft", "energy_above_hull_meV_per_atom": 0, "magnetic_order": "none"}, "notes_on_the_results": {"notes": ["In r²SCAN the gap is only 0.27 eV, under the 0.3 eV that we ask of an infrared spectrum. So the spectrum's numbers are only as calculated, and none but the number of lines counts as a value.", "The Born charges, as means over directions and each element's atoms, are 2.75 for Ca, 1.74 for Ga and −3.12 for As. A line's dipole needn't follow from the mean Born charges, since their principal values run from 2.18 to 3.90 for Ca and from 1.05 to 2.09 for Ga.", "The remaining notes are on the crystal's structure and ground state.", "In r²SCAN, a gap as narrow as this crystal's is often half the real one, or less."]}, "run_times": {"this_property": ["r²SCAN DFPT Γ-point phonons, permittivity and Born charges with their ground state (10 atoms, 300 k-points, further k-points of its own for the field's response): 2.2 min on 16 vCPUs (Intel Xeon)."]}}